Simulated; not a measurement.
{"formula": "Rb3LiTi7O16", "space_group": "P1", "property": "band gap", "method": {"name": "HSE06, without phonons or spin–orbit coupling, but for the values that name the coupling", "program": "dft"}, "notes": ["HSE06's band edges were sought on its k-mesh, at points where the ground state's bands lie at or near their edges, and where its own levels pointed to a narrower gap. So a place that symmetry doesn't fix is usually taken from those bands, and is only rough.", "Coordinates of k are in the reciprocal axes of the conventional cell."], "caution": "The crystal's structure or ground state is in some doubt; see the notes after the results.", "values": {"band_gap_eV": 4.58, "gap_type": "indirect", "valence_top_at": "zone-boundary point k = (0, 0, 0.5)", "conduction_bottom_at": "near k = (0.24, 0.23, 0.34)", "least_direct_gap_eV": 4.62, "least_direct_gap_at": "zone-boundary point k = (0, 0, 0.5)", "band_gap_with_spin_orbit_eV": 4.57}, "structure": {"cell": {"a": 7.065, "b": 7.036, "c": 8.422, "alpha": 89.1, "beta": 105.08, "gamma": 114.69}, "sites": [["Rb", "1a", 0, 0, 0], ["Rb", "1a", 0.3878, 0.5891, -0.0026], ["Rb", "1a", 0.6892, 0.2909, -0.0153], ["Li", "1a", 0.3275, 0.3387, 0.356], ["Ti", "1a", 0.0497, 0.2497, 0.6087], ["Ti", "1a", 0.0835, 0.5793, 0.3507], ["Ti", "1a", 0.2969, 1.0026, 0.6117], ["Ti", "1a", 0.5433, 0.7419, 0.61], ["Ti", "1a", 0.5659, 0.0975, 0.3517], ["Ti", "1a", 0.7923, 0.4966, 0.6119], ["Ti", "1a", 0.8313, 0.8404, 0.3696], ["O", "1a", -0.0314, 0.3871, 0.7512], ["O", "1a", -0.1049, 0.6929, 0.2273], ["O", "1a", 0.0269, 0.7428, 0.5646], ["O", "1a", 0.0997, 0.0912, 0.4344], ["O", "1a", 0.1225, 0.4456, 0.204], ["O", "1a", 0.2385, 0.1588, 0.7546], ["O", "1a", 0.2655, 0.4995, 0.5541], ["O", "1a", 0.3506, 0.8474, 0.421], ["O", "1a", 0.4184, 0.1898, 0.2041], ["O", "1a", 0.4756, 0.8947, 0.7508], ["O", "1a", 0.533, 0.2321, 0.5544], ["O", "1a", 0.6121, 0.6066, 0.4348], ["O", "1a", 0.7076, 0.6276, 0.7556], ["O", "1a", 0.6649, 0.9507, 0.2279], ["O", "1a", 0.7805, 0.9895, 0.5641], ["O", "1a", 0.852, 0.3483, 0.4247]], "relaxed_in": "r²SCAN", "starting_structure": "a guess, made by putting other elements into another crystal's structure, and relaxing or resizing it with learned potentials"}, "ground_state": {"method": "r²SCAN", "program": "dft", "energy_above_hull_meV_per_atom": 0, "band_gap_eV": 3.38, "magnetic_order": "none"}, "notes_on_the_results": {"notes": ["The gap with spin–orbit coupling is HSE06's, less the 0.01 eV that the coupling takes from the gap in r²SCAN on this structure.", "The remaining notes are on the crystal's structure and ground state.", "The crystal's relaxation moved far from the starting structure."], "on_the_method": {"known_error": "In our tests on 35 oxides of early transition metals to which it gave over 4 eV, HSE06's gap was always wider than the measured one, mostly an edge of absorption, by 1.0 eV on average."}}, "run_times": {"this_property": ["HSE06 single point with band energies (27 atoms, 18 k-points, bands at 8 k-points): 47 s on 16 vCPUs (Intel Xeon).", "r²SCAN+SOC single point with band energies (27 atoms, 36 k-points, with a search for the band edges over many further k-points): 4.6 min on 16 vCPUs (Intel Xeon).", "Together these used 86 vCPU-minutes.", "Of these, the runs added for a study of the band edges with spin–orbit coupling (methods run: r²SCAN+SOC) used 73 vCPU-minutes.", "A calculation may also rest on runs that weren't added for it."]}}